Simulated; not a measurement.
{"material": "amorphous Si₈₁Sr₁₉ oxide", "family": "silicate, aluminate and oxynitride glasses", "design": {"Al": 0, "Mg": 0, "Sr": 19, "La": 0, "Y": 0, "Sc": 0, "Ta": 0, "Ti": 0, "nitrogen": 0}, "nominal_atomic_percent": {"Si": 28.83, "Sr": 6.76, "O": 64.41}, "method": "One small cell of this glass, which a learned potential quenched from the melt. r²SCAN in the DFT code relaxed the atoms without spin, in a cell whose volume the potential had set, and HSE06 was run on the result. A gap lies between a cell's highest filled and lowest empty levels at Γ, so tail and defect states count. The formation energy is from the elements' crystals and O₂ and N₂ molecules, with no correction. The quench is many orders of magnitude faster than any real melt's, and the glass has no hydrogen or pores, so a deposited film may be denser or lighter. This composition may crystallise or unmix when it is really melted.", "check_against_measurements": "None of these values has been checked against measurements.", "atoms_in_the_cell": {"O": 51, "Si": 23, "Sr": 5}, "shows_crystalline_order": false, "formation_energy_ev_per_atom": -2.967, "r2scan_gap_ev": 3.68, "hse06_gap_ev": 4.672, "relaxation": {"converged": true, "steps": 11, "energy_change_ev": -0.161, "largest_force_left_ev_per_angstrom": 0.039}, "structure_from_the_learned_potential": {"cubic_cell_side_angstrom": 10.607, "positions_angstrom": {"O": [[7.344, 2.35, 10.387], [10.489, 4.086, 0.192], [9.592, 5.659, 3.198], [0.505, 8.819, 7.8], [2.816, 2.784, 6.805], [0.171, 8.132, 3.098], [7.228, 1.076, 6.872], [5.367, 6.533, 9.564], [1.634, 7.277, 9.861], [2.654, 8.167, 1.512], [9.481, 2.323, 6.205], [5.2, 4.017, 10.426], [8.1, 1.087, 4.392], [3.445, 5.807, 0.574], [3.236, 1.457, 4.429], [3.383, 8.833, 4.091], [3.384, 4.023, 4.515], [1.063, 6.107, 1.672], [1.405, 5.886, 4.218], [7.334, 4.355, 2.969], [0.654, 4.129, 7.216], [5.516, 0.608, 3.567], [7.466, 1.235, 1.92], [9.411, 10.217, 6.131], [4.108, 8.319, 6.671], [9.336, 7.439, 6.497], [1.813, 3.077, 9.116], [5.545, 0.302, 0.09], [3.407, 4.813, 8.679], [8.851, 4.725, 7.186], [6.285, 3.208, 8.117], [7.748, 5.881, 5.153], [4.124, 2.4, 2.044], [5.221, 2.512, 5.849], [8.133, 10.297, 0.026], [8.549, 9.223, 8.276], [5.162, 8.409, 2.181], [4.815, 0.962, 8.058], [2.552, 5.346, 6.604], [0.631, 1.554, 0.328], [3.994, 6.439, 4.637], [5.879, 8.222, 4.701], [7.459, 4.969, 9.8], [10.256, 8.89, 10.259], [9.823, 2.591, 8.75], [7.203, 6.605, 7.709], [7.204, 6.911, 2.796], [2.207, 9.802, 9.682], [7.778, 7.633, 10.128], [3.316, 10.524, 2.214], [7.449, 9.508, 3.057]], "Si": [[8.562, 1.01, 5.959], [7.099, 0.468, 3.3], [1.065, 8.748, 9.332], [5.833, 1.869, 7.247], [3.648, 2.67, 5.45], [9.837, 3.435, 7.356], [7.001, 0.828, 0.372], [4.298, 5.304, 9.867], [0.382, 6.566, 3.109], [4.319, 7.981, 5.172], [2.138, 6.805, 0.728], [0.384, 2.844, 9.943], [9.635, 8.924, 7.099], [2.229, 4.053, 7.708], [2.731, 5.469, 5.043], [6.614, 3.577, 9.635], [8.652, 8.995, 9.856], [6.448, 8.26, 3.203], [8.335, 6.144, 6.624], [7.004, 6.454, 9.3], [7.986, 5.686, 3.565], [3.666, 8.943, 2.517], [4.068, 1.17, 3.043]], "Sr": [[4.541, 9.286, 8.71], [9.149, 3.263, 1.841], [3.353, 1.513, 10.313], [4.941, 4.57, 2.529], [0.635, 10.038, 1.676]]}}, "structure_relaxed_by_dft": {"cubic_cell_side_angstrom": 10.607, "positions_angstrom": {"O": [[7.338, 2.332, 10.384], [10.368, 4.166, 0.155], [9.635, 5.71, 3.213], [0.496, 8.804, 7.807], [2.844, 2.75, 6.855], [0.214, 8.175, 3.07], [7.184, 1.011, 6.851], [5.384, 6.496, 9.508], [1.636, 7.281, 9.864], [2.712, 8.172, 1.472], [9.421, 2.312, 6.189], [5.243, 4.006, 10.412], [8.099, 1.075, 4.388], [3.475, 5.802, 0.54], [3.253, 1.453, 4.445], [3.396, 8.766, 4.084], [3.334, 4.007, 4.555], [1.149, 6.106, 1.71], [1.427, 5.959, 4.264], [7.378, 4.37, 2.96], [0.648, 4.04, 7.108], [5.526, 0.594, 3.549], [7.5, 1.219, 1.917], [9.41, 10.205, 6.13], [4.084, 8.322, 6.683], [9.366, 7.438, 6.438], [1.72, 3.118, 9.154], [5.514, 0.321, 0.148], [3.428, 4.716, 8.696], [8.866, 4.739, 7.155], [6.35, 3.204, 8.094], [7.747, 5.902, 5.126], [4.126, 2.394, 2.061], [5.22, 2.507, 5.847], [8.084, 10.289, 10.581], [8.541, 9.176, 8.255], [5.194, 8.46, 2.179], [4.823, 1.012, 8.098], [2.534, 5.354, 6.656], [0.474, 1.647, 0.404], [4.021, 6.394, 4.7], [5.879, 8.204, 4.708], [7.505, 4.958, 9.757], [10.22, 8.861, 10.264], [9.763, 2.624, 8.739], [7.238, 6.635, 7.688], [7.221, 6.917, 2.779], [2.124, 9.841, 9.722], [7.736, 7.627, 10.127], [3.299, 10.525, 2.241], [7.478, 9.502, 3.077]], "Si": [[8.535, 0.983, 5.962], [7.108, 0.455, 3.288], [1.036, 8.742, 9.343], [5.836, 1.877, 7.244], [3.638, 2.659, 5.477], [9.815, 3.42, 7.331], [6.979, 0.828, 0.383], [4.323, 5.27, 9.842], [0.434, 6.619, 3.119], [4.324, 7.953, 5.193], [2.176, 6.807, 0.72], [0.281, 2.903, 9.964], [9.637, 8.904, 7.087], [2.193, 4.025, 7.711], [2.725, 5.468, 5.1], [6.658, 3.572, 9.621], [8.628, 8.976, 9.841], [6.459, 8.261, 3.209], [8.353, 6.155, 6.593], [7.019, 6.431, 9.27], [8.027, 5.706, 3.541], [3.68, 8.942, 2.517], [4.068, 1.166, 3.056]], "Sr": [[4.513, 9.331, 8.693], [9.268, 3.261, 1.896], [3.342, 1.562, 10.272], [4.973, 4.552, 2.605], [0.63, 10.081, 1.64]]}}, "run_times": ["a learned potential's quench at 7 K/ps in LAMMPS, 4 melts to a run, 4 runs (399 atoms): 4,947 to 5,029 s each on 4 vCPUs (AMD EPYC).", "a learned potential's quench of 6 small cells in LAMMPS (79 atoms): 278 s on 4 vCPUs (AMD EPYC).", "r²SCAN relaxation, 6 runs (79 to 81 atoms): 33 to 74 s each on 16 vCPUs (AMD EPYC, Intel Xeon).", "r²SCAN single point, 6 runs (79 to 81 atoms): 6 to 11 s each on 16 vCPUs (AMD EPYC, Intel Xeon).", "HSE06 single point, 6 runs (79 to 81 atoms): 20 to 70 s each on 16 vCPUs (AMD EPYC, Intel Xeon)."]}